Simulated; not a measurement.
{"material": "Fd-3m Gd₂Ti₂O₇(100) on Fm-3m SrO(100)", "family": "junctions of semiconductors and insulators", "design": {"substrate": "SrO", "film": "Gd2Ti2O7", "fit": 1}, "method": "One abrupt interface between two stoichiometric slabs in vacuum, at 0 K, with the film strained to the substrate. Indices are on the axes of each space group's standard setting. Each crystal was relaxed beforehand in r²SCAN+rVV10 in VASP. The learned potential PET-MAD ranked its faces and endings, and with D3 chose the arrangement, and but for magnetic metals and some other magnets set the film's thinning and inner displacements and each slab's far face, which DFT holds as they are. r²SCAN+rVV10 in our DFT code (PAW, 480 eV, dipole correction) relaxed up to 6 Å on each side of the interface, and the same atoms of each slab alone, for up to three pairs of endings. The values are those of the pair with the highest work of separation less the cost of its two cuts, which is the potential's less what the bare slabs gain in DFT. That pair's bare film is then compared, by its shape, with a table, made once beforehand, of the substrates that this library's calculations relaxed for the same cut of its face. Here the most like of them lies clearly above the lowest in a cell that tiles this one, of those with no more paired anions. So the film is also started from that lowest slab, strained to fit, and relaxed and run in the same way as the search's. It ends 0.14 J/m² lower, so the work of separation, the film's bare levels and the dipole are that film's. The field that carries the film's band edges to the interface in the joined cell is still fitted with the search's own film. Band edges are those of the unstrained bulk crystals in HSE06, plus any spin–orbit shift, lined up by the atoms' potentials in each slab's middle, and followed to the interface along any field there. The spin–orbit shifts of SrO and Gd₂Ti₂O₇ are from r²SCAN in VASP.", "check_against_measurements": {"summary": "The valence offsets were compared with published measurements on 103 pairs, whatever face was measured, and the conduction offsets on 40, many of them derived from measured gaps. They were 0.91 and 0.93 eV off (root mean square). Half of the valence offsets were within 0.38 eV, but 19 missed by over 1 eV, and the worst by 3.9 eV. Sorted afterwards, those with a face that is said to be made neutral by a partly filled plane, or with a warning of a field, did no better than predicting no change, and those with a gap of over 6 eV were about 1.2 eV off. The work and the dipole are unchecked. About a fifth of the library was added after this comparison: most of its magnets, ordered alloys and semimetals, every crystal of over 24 atoms, and those with Pr, Nd or a noble gas.", "properties": {"valence offset": {"bar": "missed, with a mean error in a change of 0.92 eV, against a bar of 0.35 and 1.76 for predicting no change", "least_change_taken_as_resolved": "0.95 eV"}, "conduction offset": {"bar": "missed, with a mean error in a change of 0.70 eV, against a bar of 0.35 and 1.42 for predicting no change", "least_change_taken_as_resolved": "0.95 eV"}}}, "known_limit": "Where our DFT code holds a lanthanide's 4f shell in the core, it uses pslibrary's PAW files with an added f projector. That projector was set by agreement with VASP, so a repeat in VASP isn't wholly independent. Our DFT code often warns that a k-mesh, which is shifted off Γ, lacks the crystal's symmetry. For 107 bulk crystals with that warning, the HSE06 gaps were within 0.1 eV of VASP's. Its effect on the slabs is untested.", "warnings": ["The 4f electrons of Gd are held in the core, as for a trivalent atom, by pslibrary's PAW files with an added f projector that was set by agreement with VASP.", "Nothing tests how far the two crystals would react in time, or whether this interface could be grown. Other faces, endings or oxygen contents can give very different values."], "caution": "Some of these results are doubtful; see the notes after them.", "substrate": {"formula": "SrO", "space_group": "Fm-3m", "lattice_lengths_A": [5.149, 5.149, 5.149], "face": "(100)", "cells_in_the_ending": 1, "outer_planes_before_relaxing": "SrO, SrO at 2.6 Å", "on_the_relaxed_bare_face": "each element's outermost atom lies at a depth of 0.0 Å for Sr and 0.1 Å for O", "hse06_gap_eV": 4.77, "r2scan_rvv10_gap_without_spin_orbit_coupling_eV": 3.75, "spin_orbit_coupling_included": true, "bare_ionisation_energy_eV": 4.81, "bare_electron_affinity_eV": 0.04}, "film": {"formula": "Gd2Ti2O7", "space_group": "Fd-3m", "lattice_lengths_A": [10.132, 10.132, 10.132], "face": "(100)", "cells_in_the_ending": 1, "outer_planes_before_relaxing": "O₂, GdTi at 1.3 Å, O at 2.1 Å, O₃ at 2.5 Å (the cut goes through a plane of O₅, and leaves it partly filled, with O₂)", "on_the_relaxed_bare_face": "each element's outermost atom lies at a depth of 0.0 Å for O, 1.2 Å for Gd and 1.2 Å for Ti", "note": "The lattice lengths are the unstrained crystal's, and the bare levels the strained film's.", "hse06_gap_eV": 4.49, "r2scan_rvv10_gap_without_spin_orbit_coupling_eV": 3.29, "spin_orbit_coupling_included": true, "bare_ionisation_energy_eV": 7.28, "bare_electron_affinity_eV": 2.79}, "fit": "1 cell of Gd₂Ti₂O₇(100) on 4 of SrO(100), with [01-1] along [011], in 53.0 Å² and 144 atoms; the film is strained by +1.6% and +1.6% in the plane and −1.0% along its normal", "values": {"valence_offset_eV": -0.68, "conduction_offset_eV": -0.96, "work_of_separation_J_per_m2": 1.09, "shortest_distance_across_A": 2.02, "interface_dipole_eV": 1.79, "alignment": "staggered (type II), with the lower conduction edge in Gd₂Ti₂O₇ and the higher valence edge in SrO"}, "standard_errors": {}, "definitions": {"valence_offset_eV": "The film's valence edge less the substrate's.", "conduction_offset_eV": "The film's conduction edge less the substrate's.", "work_of_separation_J_per_m2": "The energy to part the interface into two relaxed slabs, with the film still strained.", "shortest_distance_across_A": "The shortest distance between an atom of the substrate and one of the film.", "interface_dipole_eV": "How far joining raises the film's levels against the substrate's, from where a common vacuum level puts them."}, "search": ["the learned potential PET-MAD, with D3's dispersion, relaxed 32 placings of 2 pairs of endings, and has a work of separation of 1.39 J/m² for this one, against its own bare slabs", "SrO ends, before relaxing and in one cell of its face, in SrO, SrO at 2.6 Å", "Gd₂Ti₂O₇ ends, before relaxing and in one cell of its face, in O₂, GdTi at 1.3 Å, O at 2.1 Å, O₃ at 2.5 Å (the cut goes through a plane of O₅, and leaves it partly filled, with O₂)", "the potential has no spin, and was given Y in place of Gd"], "other_endings": ["with Gd₂Ti₂O₇ ending in O, GdTi at 1.3 Å, O at 2.1 Å, O₄ at 2.5 Å (the cut goes through a plane of O₅, and leaves it partly filled, with O), the search's own cells rank 0.09 J/m² behind in the same DFT, and that pair was taken no further"], "bonding": "shortest distance across 2.02 Å (Ti–O, the film's atom first); contacts within 1.17 times their covalent radii and 0.7 Å of both atoms' shortest: Ti–O 1.9 per nm² at 2.02 Å, Gd–O 1.9 per nm² at 2.21 Å, O–Sr 7.5 per nm² at 2.38–2.61 Å", "structure": {"cell_A": [[7.282, 0.0, 0.0], [0.0, 7.282, 0.0], [0.0, 0.0, 51.2]], "symbols": "Sr O Sr O Sr O Sr O Sr O Sr O Sr O Sr O Sr O Sr O Sr O Sr O Sr O Sr O Sr O Sr O Sr O Sr O Sr O Sr O Sr O Sr O Sr O Sr O Sr O Sr O Sr O Sr O O O Gd Ti O O O O O Gd Gd Ti Ti O O O O O O O Gd Gd Ti Ti O O O O O O O Gd Gd Ti Ti O O O O O O O Gd Gd Ti Ti O O O O O O O Gd Gd Ti Ti O O O O O O O Gd Gd Ti Ti O O O O O O O Gd Gd Ti Ti O O O O O Gd Ti O O", "substrate_atoms": 56, "positions_from_the_learned_potential_A": [[7.28, 0.0, 6.52], [1.82, 1.82, 6.59], [1.82, 1.82, 9.07], [7.28, 0.0, 9.08], [0.0, 0.0, 11.66], [1.82, 1.82, 11.66], [1.82, 1.82, 14.23], [0.0, 0.0, 14.23], [0.0, 0.0, 16.8], [1.82, 1.82, 16.8], [1.82, 1.85, 19.33], [0.01, 7.25, 19.35], [0.03, 0.14, 21.89], [1.82, 1.84, 21.74], [7.28, 3.64, 6.52], [1.82, 5.46, 6.59], [1.82, 5.46, 9.07], [7.28, 3.64, 9.08], [-0.0, 3.64, 11.66], [1.82, 5.46, 11.66], [1.82, 5.46, 14.23], [-0.0, 3.64, 14.23], [-0.0, 3.64, 16.8], [1.82, 5.46, 16.8], [1.82, 5.44, 19.42], [0.01, 3.67, 19.38], [0.04, 3.51, 22.13], [1.83, 5.39, 22.18], [3.64, 0.0, 6.52], [5.46, 1.82, 6.59], [5.46, 1.82, 9.07], [3.64, 0.0, 9.08], [3.64, -0.0, 11.66], [5.46, 1.82, 11.66], [5.46, 1.82, 14.23], [3.64, -0.0, 14.23], [3.64, -0.0, 16.8], [5.46, 1.82, 16.8], [5.46, 1.85, 19.36], [3.64, 7.25, 19.35], [3.62, 0.14, 21.89], [5.47, 1.83, 21.79], [3.64, 3.64, 6.52], [5.46, 5.46, 6.59], [5.46, 5.46, 9.07], [3.64, 3.64, 9.08], [3.64, 3.64, 11.66], [5.46, 5.46, 11.66], [5.46, 5.46, 14.23], [3.64, 3.64, 14.23], [3.64, 3.64, 16.8], [5.46, 5.46, 16.8], [5.46, 5.44, 19.43], [3.64, 3.67, 19.38], [3.61, 3.51, 22.14], [5.46, 5.43, 22.06], [0.24, 2.63, 44.67], [3.42, 2.63, 44.68], [5.47, 2.18, 43.79], [1.84, 2.68, 43.79], [1.84, 4.2, 42.66], [5.48, 3.78, 42.43], [3.14, 1.72, 42.41], [0.55, 1.71, 42.41], [5.48, 0.54, 41.94], [0.03, 4.01, 41.3], [3.65, 4.0, 41.3], [3.72, 0.66, 41.12], [7.24, 0.66, 41.12], [1.84, 0.43, 40.33], [1.84, 4.07, 39.95], [3.98, 6.13, 40.23], [6.97, 2.04, 39.97], [6.99, 6.13, 40.24], [3.99, 2.04, 39.97], [5.48, 4.09, 39.43], [1.84, 5.94, 38.86], [1.85, 2.31, 38.73], [5.48, 2.25, 38.62], [5.48, 5.81, 38.88], [5.48, 0.47, 38.0], [1.84, 0.47, 37.53], [6.98, 5.59, 37.54], [3.99, 2.63, 37.54], [4.0, 5.61, 37.52], [6.96, 2.62, 37.52], [1.84, 4.11, 37.06], [3.66, 0.47, 36.28], [0.02, 0.47, 36.28], [0.03, 4.11, 36.28], [3.66, 4.11, 36.28], [5.49, 4.11, 35.5], [5.48, 0.47, 35.02], [0.35, 2.63, 35.02], [3.34, 5.59, 35.02], [3.32, 2.62, 35.03], [0.36, 5.61, 35.03], [1.84, 0.47, 34.55], [5.48, 2.29, 33.77], [5.49, 5.93, 33.77], [1.84, 5.93, 33.77], [1.84, 2.29, 33.77], [1.84, 4.11, 32.99], [5.48, 4.11, 32.52], [3.34, 1.95, 32.52], [0.35, 6.27, 32.52], [0.36, 1.97, 32.51], [3.32, 6.26, 32.51], [5.49, 0.47, 32.04], [0.02, 4.11, 31.26], [3.66, 4.11, 31.26], [3.67, 0.47, 31.26], [0.02, 0.47, 31.26], [1.84, 0.47, 30.48], [1.84, 4.11, 30.01], [3.99, 6.27, 30.0], [6.98, 1.95, 30.0], [6.96, 6.26, 30.02], [4.0, 1.97, 30.02], [5.48, 4.11, 29.54], [1.82, 5.84, 28.59], [1.9, 2.21, 28.91], [5.51, 2.16, 28.72], [5.47, 5.87, 28.89], [5.47, 0.42, 28.15], [1.81, 0.56, 27.66], [6.99, 5.6, 27.51], [4.0, 2.44, 27.31], [3.93, 5.59, 27.52], [6.89, 2.46, 27.29], [1.81, 3.82, 27.28], [3.64, 0.27, 26.36], [0.0, 0.29, 26.36], [0.03, 4.05, 26.41], [3.62, 4.04, 26.41], [5.45, 4.24, 25.92], [5.46, 0.24, 25.35], [3.23, 4.08, 24.61], [0.39, 4.1, 24.6], [1.82, 6.01, 26.05], [5.47, 5.69, 24.24], [1.83, 5.65, 24.23], [0.29, 6.75, 24.15], [3.35, 6.75, 24.15]], "relaxed_positions_A": [[7.28, 0.0, 6.52], [1.82, 1.82, 6.59], [1.82, 1.82, 9.07], [7.28, 0.0, 9.08], [0.0, 0.0, 11.66], [1.82, 1.82, 11.66], [1.82, 1.82, 14.23], [0.0, 0.0, 14.23], [0.0, 0.0, 16.8], [1.82, 1.82, 16.8], [1.82, 1.85, 19.32], [0.01, 7.25, 19.37], [0.02, 0.14, 21.89], [1.82, 1.84, 21.74], [7.28, 3.64, 6.52], [1.82, 5.46, 6.59], [1.82, 5.46, 9.07], [7.28, 3.64, 9.08], [0.0, 3.64, 11.66], [1.82, 5.46, 11.66], [1.82, 5.46, 14.23], [0.0, 3.64, 14.23], [0.0, 3.64, 16.8], [1.82, 5.46, 16.8], [1.82, 5.44, 19.4], [0.01, 3.66, 19.4], [0.03, 3.51, 22.09], [1.82, 5.38, 22.21], [3.64, 0.0, 6.52], [5.46, 1.82, 6.59], [5.46, 1.82, 9.07], [3.64, 0.0, 9.08], [3.64, 0.0, 11.66], [5.46, 1.82, 11.66], [5.46, 1.82, 14.23], [3.64, 0.0, 14.23], [3.64, 0.0, 16.8], [5.46, 1.82, 16.8], [5.46, 1.85, 19.35], [3.63, 7.25, 19.37], [3.62, 0.14, 21.89], [5.46, 1.83, 21.78], [3.64, 3.64, 6.52], [5.46, 5.46, 6.59], [5.46, 5.46, 9.07], [3.64, 3.64, 9.08], [3.64, 3.64, 11.66], [5.46, 5.46, 11.66], [5.46, 5.46, 14.23], [3.64, 3.64, 14.23], [3.64, 3.64, 16.8], [5.46, 5.46, 16.8], [5.46, 5.44, 19.41], [3.63, 3.66, 19.4], [3.61, 3.51, 22.1], [5.46, 5.43, 22.03], [0.24, 2.64, 44.72], [3.42, 2.64, 44.72], [5.47, 2.19, 43.83], [1.84, 2.69, 43.84], [1.84, 4.21, 42.71], [5.48, 3.79, 42.48], [3.14, 1.73, 42.46], [0.55, 1.72, 42.46], [5.48, 0.55, 41.99], [0.03, 4.02, 41.35], [3.65, 4.01, 41.35], [3.72, 0.67, 41.17], [7.24, 0.67, 41.17], [1.84, 0.44, 40.38], [1.84, 4.08, 40.0], [3.98, 6.14, 40.28], [6.97, 2.05, 40.02], [6.99, 6.14, 40.28], [3.99, 2.05, 40.02], [5.48, 4.1, 39.48], [1.84, 5.95, 38.9], [1.84, 2.32, 38.78], [5.48, 2.26, 38.67], [5.48, 5.82, 38.92], [5.48, 0.48, 38.05], [1.84, 0.48, 37.58], [6.98, 5.6, 37.59], [3.99, 2.64, 37.59], [4.0, 5.62, 37.57], [6.96, 2.63, 37.57], [1.84, 4.12, 37.1], [3.66, 0.48, 36.33], [0.02, 0.48, 36.33], [0.02, 4.12, 36.32], [3.66, 4.12, 36.32], [5.48, 4.12, 35.54], [5.48, 0.48, 35.07], [0.35, 2.64, 35.07], [3.34, 5.6, 35.06], [3.32, 2.63, 35.08], [0.36, 5.62, 35.08], [1.84, 0.48, 34.6], [5.48, 2.3, 33.82], [5.49, 5.94, 33.82], [1.84, 5.94, 33.82], [1.84, 2.3, 33.82], [1.84, 4.12, 33.04], [5.48, 4.12, 32.56], [3.34, 1.96, 32.57], [0.35, 6.28, 32.57], [0.36, 1.98, 32.56], [3.32, 6.27, 32.56], [5.48, 0.48, 32.09], [0.02, 4.12, 31.31], [3.66, 4.12, 31.31], [3.66, 0.48, 31.31], [0.02, 0.48, 31.31], [1.84, 0.48, 30.53], [1.84, 4.12, 30.06], [3.99, 6.28, 30.05], [6.98, 1.96, 30.05], [6.96, 6.27, 30.07], [4.0, 1.98, 30.06], [5.48, 4.12, 29.58], [1.82, 5.84, 28.6], [1.9, 2.22, 28.95], [5.5, 2.18, 28.74], [5.47, 5.88, 28.92], [5.47, 0.43, 28.17], [1.81, 0.57, 27.67], [6.97, 5.6, 27.53], [4.01, 2.47, 27.38], [3.96, 5.59, 27.54], [6.89, 2.48, 27.36], [1.81, 3.82, 27.28], [3.64, 0.29, 26.35], [0.0, 0.31, 26.34], [0.04, 4.06, 26.42], [3.62, 4.05, 26.43], [5.46, 4.21, 25.95], [5.46, 0.31, 25.27], [3.24, 4.09, 24.62], [0.39, 4.1, 24.61], [1.82, 6.0, 26.07], [5.47, 5.67, 24.23], [1.82, 5.63, 24.21], [0.3, 6.74, 24.15], [3.34, 6.73, 24.15]], "largest_force_eV_per_A": 0.021}, "notes_on_the_results": {"warnings": ["Alone, the slab of Gd₂Ti₂O₇ has states deep in its gap, as a face that isn't fully reconstructed does. Its bare levels, the dipole and the work may therefore be far from a real surface's, and so may the line-up where the crystals hardly bond.", "The joined cell has rearranged, moving an atom of O in Gd₂Ti₂O₇ by 2.3 Å, and another search could end elsewhere.", "Alone, the slab of Gd₂Ti₂O₇ has rearranged, moving an atom of O by 2.5 Å. Its bare levels are that slab's, and the work is measured against it.", "The joined cell is the search's own, and wasn't started again from the lower bare film, so it may not be the lowest. A lower one would have a higher work, and could have another line-up and dipole.", "The comparison with measurements had each search's own bare slabs and joined cell, so it doesn't test a work that is found this way."]}, "run_times": ["structure search with the learned potential PET-MAD and D3 (144 atoms): 475 s on 16 vCPUs (AMD EPYC).", "r²SCAN+rVV10 potentials and edges of a bulk crystal in our DFT code (2 atoms): 6 s on 16 vCPUs (Intel Xeon).", "HSE06 band edges of a bulk crystal in our DFT code (2 atoms): 6 s on 16 vCPUs (Intel Xeon).", "r²SCAN+rVV10 potentials and edges of a bulk crystal in our DFT code (22 atoms): 9 s on 16 vCPUs (AMD EPYC).", "HSE06 band edges of a bulk crystal in our DFT code (22 atoms): 91 s on 60 vCPUs (AMD EPYC).", "r²SCAN+rVV10 relaxation of a slab in our DFT code, 4 runs (88 to 144 atoms): 142 to 1,494 s each on 16 vCPUs (AMD EPYC, Intel Xeon).", "r²SCAN+rVV10 single point of a slab in our DFT code, 4 runs (88 to 144 atoms): 180 to 1,738 s each on 16 vCPUs (AMD EPYC, Intel Xeon).", "r²SCAN+rVV10 relaxation of a slab in our DFT code (56 atoms): 39 s on 16 vCPUs (AMD EPYC).", "r²SCAN+rVV10 single point of a slab in our DFT code (56 atoms): 18 s on 16 vCPUs (AMD EPYC).", "r²SCAN+rVV10 relaxation of the film that starts from the table's slab in our DFT code (88 atoms): 466 s on 16 vCPUs (Intel Xeon).", "r²SCAN+rVV10 single point of the film that starts from the table's slab in our DFT code (88 atoms): 876 s on 16 vCPUs (Intel Xeon).", "HSE06 band edges of SrO, at listed points and over the zone, in our DFT code (2 atoms): 7 s on 16 vCPUs (Intel Xeon).", "HSE06 band edges of Gd₂Ti₂O₇, at listed points and over the zone, in our DFT code (22 atoms): 23 s on 16 vCPUs (AMD EPYC)."]}